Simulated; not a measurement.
{"formula": "La2Ti4O11", "space_group": "C2/c", "property": "infrared spectrum", "method": {"name": "r²SCAN, from the harmonic vibrations at Γ and the Born charges", "program": "dft", "known_error": "In our tests of r²SCAN on 200 measured infrared and Raman lines of 41 crystals, half of the frequencies were within 1.6% and nine in ten within 7%, soft ones worst, but no intensity was compared with a measurement."}, "notes": ["By symmetry, the optical modes are 25Ag + 26Bg, seen in Raman spectra alone; and 24Au + 24Bu, seen in infrared spectra alone.", "Only a few kinds of bond are examined in naming a mode's motion, so it may also stretch others.", "The lines are at their harmonic, transverse frequencies. Stability away from Γ wasn't calculated. Intensities are areas, averaged over directions and for a mole of the formula as it's written. A relative one has the largest as 100, and is null where symmetry forbids the line. Brackets give the direction of the field that is absorbed. Only the main shares of the kinetic energy are given.", "The remaining notes are on the crystal's structure and ground state.", "In a wide-gap oxide of Ti, V, Nb, Ta, Mo or W, the gap in r²SCAN is typically 0 to 15% below the measured edge of absorption, by our tests."], "caution": "Some of these results are doubtful; see the notes after them.", "structure": {"cell": {"a": 13.886, "b": 5.088, "c": 12.91, "beta": 109.36}, "sites": [["La", "8f", 0.1979, 0.0058, 0.0965], ["Ti", "8f", 0.0299, 0.4535, 0.9029], ["Ti", "8f", 0.1071, 0.0488, 0.3114], ["O", "4e", 0, 0.3391, 0.25], ["O", "8f", 0.0428, 0.1478, 0.6696], ["O", "8f", 0.0673, 0.3546, 0.0556], ["O", "8f", 0.1352, 0.2721, 0.438], ["O", "8f", 0.155, 0.2368, 0.9042], ["O", "8f", 0.2161, 0.1476, 0.2808]], "relaxed_in": "r²SCAN", "starting_structure": "a guess, made by putting other elements into another crystal's structure, and relaxing or resizing it with learned potentials"}, "values": {"infrared_active_lines": 48, "strongest_line_cm-1": 335, "its_intensity_km_per_mol": 2168, "total_intensity_km_per_mol": 23279, "highest_polar_longitudinal_frequency_cm-1": 830, "lines": [{"frequency_cm-1": 65, "symmetry": "Bu (⊥ b)", "relative_intensity": 0, "raman_active": false, "kinetic_energy": "La 66%, Ti 18%, O 16%"}, {"frequency_cm-1": 74, "symmetry": "Au (∥ b)", "relative_intensity": 0, "raman_active": false, "kinetic_energy": "La 80%"}, {"frequency_cm-1": 90, "symmetry": "Bg", "relative_intensity": null, "raman_active": true, "kinetic_energy": "La 73%, Ti 18%"}, {"frequency_cm-1": 92, "symmetry": "Ag", "relative_intensity": null, "raman_active": true, "kinetic_energy": "La 51%, Ti 26%, O 22%"}, {"frequency_cm-1": 103, "symmetry": "Ag", "relative_intensity": null, "raman_active": true, "kinetic_energy": "La 58%, Ti 26%, O 16%"}, {"frequency_cm-1": 106, "symmetry": "Bg", "relative_intensity": null, "raman_active": true, "kinetic_energy": "La 84%"}, {"frequency_cm-1": 111, "symmetry": "Ag", "relative_intensity": null, "raman_active": true, "kinetic_energy": "La 94%"}, {"frequency_cm-1": 122, "symmetry": "Bu (⊥ b)", "relative_intensity": 21, "raman_active": false, "kinetic_energy": "La 38%, Ti 32%, O 30%"}, {"frequency_cm-1": 123, "symmetry": "Bg", "relative_intensity": null, "raman_active": true, "kinetic_energy": "La 50%, Ti 39%"}, {"frequency_cm-1": 126, "symmetry": "Au (∥ b)", "relative_intensity": 3, "raman_active": false, "kinetic_energy": "Ti 36%, O 35%, La 28%"}, {"frequency_cm-1": 128, "symmetry": "Ag", "relative_intensity": null, "raman_active": true, "kinetic_energy": "Ti 45%, La 43%"}, {"frequency_cm-1": 133, "symmetry": "Bg", "relative_intensity": null, "raman_active": true, "kinetic_energy": "La 41%, Ti 37%, O 22%"}, {"frequency_cm-1": 135, "symmetry": "Bu (⊥ b)", "relative_intensity": 12, "raman_active": false, "kinetic_energy": "La 42%, O 39%, Ti 19%"}, {"frequency_cm-1": 136, "symmetry": "Au (∥ b)", "relative_intensity": 2, "raman_active": false, "kinetic_energy": "La 64%, O 21%, Ti 15%"}, {"frequency_cm-1": 155, "symmetry": "Bu (⊥ b)", "relative_intensity": 48, "raman_active": false, "kinetic_energy": "O 59%, Ti 28%"}, {"frequency_cm-1": 155, "symmetry": "Ag", "relative_intensity": null, "raman_active": true, "kinetic_energy": "O 90%"}, {"frequency_cm-1": 156, "symmetry": "Bg", "relative_intensity": null, "raman_active": true, "kinetic_energy": "O 54%, Ti 26%, La 20%"}, {"frequency_cm-1": 159, "symmetry": "Au (∥ b)", "relative_intensity": 10, "raman_active": false, "kinetic_energy": "La 52%, O 34%"}, {"frequency_cm-1": 171, "symmetry": "Bg", "relative_intensity": null, "raman_active": true, "kinetic_energy": "O 77%, Ti 18%"}, {"frequency_cm-1": 172, "symmetry": "Au (∥ b)", "relative_intensity": 3, "raman_active": false, "kinetic_energy": "Ti 50%, O 49%"}, {"frequency_cm-1": 175, "symmetry": "Ag", "relative_intensity": null, "raman_active": true, "kinetic_energy": "Ti 72%, O 18%"}, {"frequency_cm-1": 175, "symmetry": "Bu (⊥ b)", "relative_intensity": 3, "raman_active": false, "kinetic_energy": "O 46%, Ti 36%, La 17%"}, {"frequency_cm-1": 179, "symmetry": "Bg", "relative_intensity": null, "raman_active": true, "kinetic_energy": "Ti 46%, O 46%"}, {"frequency_cm-1": 187, "symmetry": "Au (∥ b)", "relative_intensity": 5, "raman_active": false, "kinetic_energy": "O 61%, Ti 32%"}, {"frequency_cm-1": 193, "symmetry": "Ag", "relative_intensity": null, "raman_active": true, "kinetic_energy": "O 81%, Ti 16%"}, {"frequency_cm-1": 207, "symmetry": "Bg", "relative_intensity": null, "raman_active": true, "kinetic_energy": "O 58%, Ti 41%"}, {"frequency_cm-1": 207, "symmetry": "Bu (⊥ b)", "relative_intensity": 1, "raman_active": false, "kinetic_energy": "Ti 59%, O 38%"}, {"frequency_cm-1": 208, "symmetry": "Au (∥ b)", "relative_intensity": 1, "raman_active": false, "kinetic_energy": "O 59%, Ti 33%"}, {"frequency_cm-1": 219, "symmetry": "Ag", "relative_intensity": null, "raman_active": true, "kinetic_energy": "Ti 37%, O 35%, La 28%"}, {"frequency_cm-1": 221, "symmetry": "Bg", "relative_intensity": null, "raman_active": true, "kinetic_energy": "O 59%, Ti 39%"}, {"frequency_cm-1": 228, "symmetry": "Bu (⊥ b)", "relative_intensity": 59, "raman_active": false, "kinetic_energy": "O 47%, Ti 36%, La 17%"}, {"frequency_cm-1": 232, "symmetry": "Au (∥ b)", "relative_intensity": 17, "raman_active": false, "kinetic_energy": "O 51%, Ti 47%"}, {"frequency_cm-1": 240, "symmetry": "Ag", "relative_intensity": null, "raman_active": true, "kinetic_energy": "O 78%, Ti 21%"}, {"frequency_cm-1": 252, "symmetry": "Bu (⊥ b)", "relative_intensity": 24, "raman_active": false, "kinetic_energy": "O 63%, Ti 33%"}, {"frequency_cm-1": 258, "symmetry": "Au (∥ b)", "relative_intensity": 78, "raman_active": false, "kinetic_energy": "O 82%, Ti 18%"}, {"frequency_cm-1": 263, "symmetry": "Ag", "relative_intensity": null, "raman_active": true, "kinetic_energy": "O 88%"}, {"frequency_cm-1": 265, "symmetry": "Bg", "relative_intensity": null, "raman_active": true, "kinetic_energy": "O 73%, Ti 21%"}, {"frequency_cm-1": 273, "symmetry": "Bu (⊥ b)", "relative_intensity": 7, "raman_active": false, "kinetic_energy": "O 81%"}, {"frequency_cm-1": 286, "symmetry": "Bu (⊥ b)", "relative_intensity": 8, "raman_active": false, "kinetic_energy": "O 81%, Ti 17%"}, {"frequency_cm-1": 291, "symmetry": "Bg", "relative_intensity": null, "raman_active": true, "kinetic_energy": "O 78%, Ti 22%"}, {"frequency_cm-1": 295, "symmetry": "Ag", "relative_intensity": null, "raman_active": true, "kinetic_energy": "O 72%, Ti 27%", "motion": "stretches Ti–O"}, {"frequency_cm-1": 298, "symmetry": "Au (∥ b)", "relative_intensity": 37, "raman_active": false, "kinetic_energy": "O 63%, Ti 32%"}, {"frequency_cm-1": 307, "symmetry": "Bg", "relative_intensity": null, "raman_active": true, "kinetic_energy": "O 58%, Ti 38%"}, {"frequency_cm-1": 312, "symmetry": "Au (∥ b)", "relative_intensity": 19, "raman_active": false, "kinetic_energy": "O 59%, Ti 40%"}, {"frequency_cm-1": 320, "symmetry": "Bu (⊥ b)", "relative_intensity": 17, "raman_active": false, "kinetic_energy": "O 74%, Ti 25%"}, {"frequency_cm-1": 328, "symmetry": "Bg", "relative_intensity": null, "raman_active": true, "kinetic_energy": "O 84%, Ti 15%"}, {"frequency_cm-1": 334, "symmetry": "Au (∥ b)", "relative_intensity": 22, "raman_active": false, "kinetic_energy": "O 86%"}, {"frequency_cm-1": 335, "symmetry": "Bu (⊥ b)", "relative_intensity": 100, "raman_active": false, "kinetic_energy": "O 85%"}, {"frequency_cm-1": 342, "symmetry": "Bg", "relative_intensity": null, "raman_active": true, "kinetic_energy": "O 87%"}, {"frequency_cm-1": 343, "symmetry": "Ag", "relative_intensity": null, "raman_active": true, "kinetic_energy": "O 72%, Ti 26%"}, {"frequency_cm-1": 343, "symmetry": "Bu (⊥ b)", "relative_intensity": 10, "raman_active": false, "kinetic_energy": "O 88%"}, {"frequency_cm-1": 365, "symmetry": "Ag", "relative_intensity": null, "raman_active": true, "kinetic_energy": "O 59%, Ti 39%"}, {"frequency_cm-1": 368, "symmetry": "Bg", "relative_intensity": null, "raman_active": true, "kinetic_energy": "O 52%, Ti 48%"}, {"frequency_cm-1": 369, "symmetry": "Au (∥ b)", "relative_intensity": 27, "raman_active": false, "kinetic_energy": "O 76%, Ti 23%"}, {"frequency_cm-1": 373, "symmetry": "Bu (⊥ b)", "relative_intensity": 57, "raman_active": false, "kinetic_energy": "O 55%, Ti 45%", "motion": "stretches Ti–O"}, {"frequency_cm-1": 375, "symmetry": "Ag", "relative_intensity": null, "raman_active": true, "kinetic_energy": "O 54%, Ti 45%"}, {"frequency_cm-1": 392, "symmetry": "Au (∥ b)", "relative_intensity": 24, "raman_active": false, "kinetic_energy": "O 66%, Ti 33%"}, {"frequency_cm-1": 401, "symmetry": "Ag", "relative_intensity": null, "raman_active": true, "kinetic_energy": "O 66%, Ti 33%"}, {"frequency_cm-1": 407, "symmetry": "Bu (⊥ b)", "relative_intensity": 5, "raman_active": false, "kinetic_energy": "O 85%", "motion": "stretches Ti–O"}, {"frequency_cm-1": 415, "symmetry": "Bg", "relative_intensity": null, "raman_active": true, "kinetic_energy": "O 68%, Ti 31%"}, {"frequency_cm-1": 433, "symmetry": "Au (∥ b)", "relative_intensity": 31, "raman_active": false, "kinetic_energy": "O 94%", "motion": "stretches Ti–O"}, {"frequency_cm-1": 438, "symmetry": "Ag", "relative_intensity": null, "raman_active": true, "kinetic_energy": "O 91%", "motion": "stretches Ti–O"}, {"frequency_cm-1": 439, "symmetry": "Bg", "relative_intensity": null, "raman_active": true, "kinetic_energy": "O 80%, Ti 19%"}, {"frequency_cm-1": 440, "symmetry": "Au (∥ b)", "relative_intensity": 15, "raman_active": false, "kinetic_energy": "O 89%", "motion": "stretches Ti–O"}, {"frequency_cm-1": 448, "symmetry": "Bu (⊥ b)", "relative_intensity": 77, "raman_active": false, "kinetic_energy": "O 63%, Ti 37%", "motion": "stretches Ti–O"}, {"frequency_cm-1": 450, "symmetry": "Ag", "relative_intensity": null, "raman_active": true, "kinetic_energy": "O 91%", "motion": "stretches Ti–O"}, {"frequency_cm-1": 454, "symmetry": "Bu (⊥ b)", "relative_intensity": 12, "raman_active": false, "kinetic_energy": "O 89%"}, {"frequency_cm-1": 455, "symmetry": "Bg", "relative_intensity": null, "raman_active": true, "kinetic_energy": "O 95%", "motion": "stretches Ti–O"}, {"frequency_cm-1": 461, "symmetry": "Au (∥ b)", "relative_intensity": 18, "raman_active": false, "kinetic_energy": "O 68%, Ti 31%"}, {"frequency_cm-1": 465, "symmetry": "Ag", "relative_intensity": null, "raman_active": true, "kinetic_energy": "O 74%, Ti 26%"}, {"frequency_cm-1": 466, "symmetry": "Bg", "relative_intensity": null, "raman_active": true, "kinetic_energy": "O 90%", "motion": "stretches Ti–O"}, {"frequency_cm-1": 476, "symmetry": "Ag", "relative_intensity": null, "raman_active": true, "kinetic_energy": "O 68%, Ti 32%", "motion": "stretches Ti–O"}, {"frequency_cm-1": 487, "symmetry": "Au (∥ b)", "relative_intensity": 2, "raman_active": false, "kinetic_energy": "O 76%, Ti 24%", "motion": "stretches Ti–O"}, {"frequency_cm-1": 493, "symmetry": "Ag", "relative_intensity": null, "raman_active": true, "kinetic_energy": "O 94%", "motion": "stretches Ti–O"}, {"frequency_cm-1": 498, "symmetry": "Au (∥ b)", "relative_intensity": 52, "raman_active": false, "kinetic_energy": "O 87%", "motion": "stretches Ti–O"}, {"frequency_cm-1": 498, "symmetry": "Bu (⊥ b)", "relative_intensity": 12, "raman_active": false, "kinetic_energy": "O 89%", "motion": "stretches Ti–O"}, {"frequency_cm-1": 508, "symmetry": "Bg", "relative_intensity": null, "raman_active": true, "kinetic_energy": "O 83%, Ti 16%", "motion": "stretches Ti–O"}, {"frequency_cm-1": 513, "symmetry": "Bu (⊥ b)", "relative_intensity": 15, "raman_active": false, "kinetic_energy": "O 90%", "motion": "stretches Ti–O"}, {"frequency_cm-1": 550, "symmetry": "Bu (⊥ b)", "relative_intensity": 63, "raman_active": false, "kinetic_energy": "O 74%, Ti 26%", "motion": "stretches Ti–O"}, {"frequency_cm-1": 562, "symmetry": "Ag", "relative_intensity": null, "raman_active": true, "kinetic_energy": "O 78%, Ti 21%", "motion": "stretches Ti–O"}, {"frequency_cm-1": 570, "symmetry": "Bg", "relative_intensity": null, "raman_active": true, "kinetic_energy": "O 86%", "motion": "stretches Ti–O"}, {"frequency_cm-1": 577, "symmetry": "Au (∥ b)", "relative_intensity": 5, "raman_active": false, "kinetic_energy": "O 68%, Ti 31%", "motion": "stretches Ti–O"}, {"frequency_cm-1": 590, "symmetry": "Bg", "relative_intensity": null, "raman_active": true, "kinetic_energy": "O 81%, Ti 18%", "motion": "stretches Ti–O"}, {"frequency_cm-1": 599, "symmetry": "Au (∥ b)", "relative_intensity": 11, "raman_active": false, "kinetic_energy": "O 91%", "motion": "stretches Ti–O"}, {"frequency_cm-1": 606, "symmetry": "Bu (⊥ b)", "relative_intensity": 6, "raman_active": false, "kinetic_energy": "O 92%", "motion": "stretches Ti–O"}, {"frequency_cm-1": 614, "symmetry": "Ag", "relative_intensity": null, "raman_active": true, "kinetic_energy": "O 79%, Ti 21%", "motion": "stretches Ti–O"}, {"frequency_cm-1": 628, "symmetry": "Bg", "relative_intensity": null, "raman_active": true, "kinetic_energy": "O 81%, Ti 19%", "motion": "stretches Ti–O"}, {"frequency_cm-1": 649, "symmetry": "Bu (⊥ b)", "relative_intensity": 83, "raman_active": false, "kinetic_energy": "O 83%, Ti 17%", "motion": "stretches Ti–O"}, {"frequency_cm-1": 669, "symmetry": "Ag", "relative_intensity": null, "raman_active": true, "kinetic_energy": "O 86%", "motion": "stretches Ti–O"}, {"frequency_cm-1": 692, "symmetry": "Bg", "relative_intensity": null, "raman_active": true, "kinetic_energy": "O 95%", "motion": "stretches Ti–O"}, {"frequency_cm-1": 693, "symmetry": "Au (∥ b)", "relative_intensity": 15, "raman_active": false, "kinetic_energy": "O 75%, Ti 23%", "motion": "stretches Ti–O"}, {"frequency_cm-1": 726, "symmetry": "Bu (⊥ b)", "relative_intensity": 8, "raman_active": false, "kinetic_energy": "O 91%", "motion": "stretches Ti–O"}, {"frequency_cm-1": 728, "symmetry": "Ag", "relative_intensity": null, "raman_active": true, "kinetic_energy": "O 94%", "motion": "stretches Ti–O"}, {"frequency_cm-1": 736, "symmetry": "Au (∥ b)", "relative_intensity": 3, "raman_active": false, "kinetic_energy": "O 92%", "motion": "stretches Ti–O"}, {"frequency_cm-1": 741, "symmetry": "Bg", "relative_intensity": null, "raman_active": true, "kinetic_energy": "O 85%", "motion": "stretches Ti–O"}, {"frequency_cm-1": 756, "symmetry": "Bu (⊥ b)", "relative_intensity": 24, "raman_active": false, "kinetic_energy": "O 89%", "motion": "stretches Ti–O"}, {"frequency_cm-1": 761, "symmetry": "Bg", "relative_intensity": null, "raman_active": true, "kinetic_energy": "O 84%, Ti 16%", "motion": "stretches Ti–O"}, {"frequency_cm-1": 808, "symmetry": "Ag", "relative_intensity": null, "raman_active": true, "kinetic_energy": "O 79%, Ti 20%", "motion": "stretches Ti–O"}, {"frequency_cm-1": 813, "symmetry": "Au (∥ b)", "relative_intensity": 0, "raman_active": false, "kinetic_energy": "O 79%, Ti 21%", "motion": "stretches Ti–O"}]}, "ground_state": {"method": "r²SCAN", "program": "dft", "energy_above_hull_meV_per_atom": 0, "magnetic_order": "none"}, "notes_on_the_results": {"notes": ["The second strongest line, at 649 cm⁻¹, is 83% as strong as the strongest, so a small error could make them change places.", "The Born charges, as means over directions and each element's atoms, are 4.51 for La, 4.95 for Ti and −2.62 for O. A line's dipole needn't follow from the mean Born charges, since their principal values run from 3.86 to 6.31 for Ti and from −4.74 to −0.99 for O."]}, "run_times": {"this_property": ["r²SCAN DFPT Γ-point phonons, permittivity and Born charges with their ground state (34 atoms, 30 k-points, further k-points of its own for the field's response): 2.5 min on 16 vCPUs (AMD EPYC)."]}}